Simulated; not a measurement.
{"formula": "Tl3LaTe2O9", "space_group": "P6_3/mmc", "property": "orbital make-up of the electronic states", "method": {"name": "r²SCAN, with Löwdin's projections of the states", "program": "our DFT code", "known_error": "In our tests on 61 crystals, our DFT code and VASP agreed within 0.05 eV on a centre and 1 point on a share nine times in ten, but another choice of orbitals often changes a share by 10 to 60% of itself, and typically moves a centre by 0.1 eV, or by 0.3 for an early metal's d and 0.7 for a metal's p."}, "notes": ["Our DFT code projects the states on free atoms' orbitals, made orthogonal by Löwdin's method, and our own script averages over energy, so counts and shares are approximate.", "A shell's centre is the mean energy of the middle 80% of its filled states, over all its element's atoms, and its marks are the means around their 10% and 90% points. Its count includes its share of the bonds, so a formally empty shell has one too.", "What a shell has below the lowest energy that is counted, as in the 2s bands of N, O and F, is left out, so its count can be short.", "Energies are from the valence-band top, and states are counted down to −12 eV, or −17 for Tl 6s and Te 5s. A shell may have gaps between its marks, so its centre is a mean and needn't be a level. Weight in a distant band can pull a mark far out, and the centre too.", "The shares of the highest filled and the lowest empty state are means over any states that are degenerate with them. Those within 0.3 eV can differ, since a flatter band nearby can outweigh that state.", "The rest of the states lies in shells that aren't named, such as most elements' outer s, or in no orbital, as between the atoms. Most metals' empty p shells aren't projected on, so their neighbours' counts and shares take in part of that weight.", "The d shell of La is wide enough to take in part of the neighbours' states, so its weight in the filled states can be too high.", "The f shell of La is empty in the free atom, so its count is mixed in from other states, and its weight in the filled states depends much on the projection.", "These states are calculated without spin–orbit coupling, which would split Te 5p and Tl 6p.", "The remaining notes are on the crystal's structure and ground state.", "The gap in r²SCAN is typically 20 to 30% too narrow, by our tests."], "values": {"filled_shells": {"Tl 6s": {"electrons_per_atom": 1.9, "centre_eV": -2.77, "lower_mark_eV": -4.8, "upper_mark_eV": -0.4}, "Tl 6p": {"electrons_per_atom": 0.5, "centre_eV": -2.65, "lower_mark_eV": -4.9, "upper_mark_eV": -1.3}, "La 5d": {"electrons_per_atom": 1.2, "centre_eV": -3.4, "lower_mark_eV": -6.6, "upper_mark_eV": -1.4}, "La 4f": {"electrons_per_atom": 0.2, "centre_eV": -2.15, "lower_mark_eV": -5.1, "upper_mark_eV": -0.9}, "Te 5s": {"electrons_per_atom": 0.7, "centre_eV": -9.31, "lower_mark_eV": -11.0, "upper_mark_eV": -8.3}, "Te 5p": {"electrons_per_atom": 1.3, "centre_eV": -5.22, "lower_mark_eV": -5.9, "upper_mark_eV": -4.0}, "O 2p": {"electrons_per_atom": 4.9, "centre_eV": -2.29, "lower_mark_eV": -5.6, "upper_mark_eV": -0.7}}, "shares_within_0.3_eV_of_the_valence_band_top_percent": {"O 2p": 63, "Tl 6s": 34, "Tl 6p": 1, "the rest": 2}, "shares_within_0.3_eV_of_the_conduction_band_bottom_percent": {"O 2p": 31, "Tl 6p": 22, "Te 5s": 20, "La 5d": 9, "Tl 6s": 1, "La 4f": 1, "the rest": 16}, "shares_of_the_highest_filled_state_percent": {"O 2p": 64, "Tl 6s": 34, "the rest": 2}, "shares_of_the_lowest_empty_state_percent": {"O 2p": 28, "Tl 6p": 23, "Te 5s": 19, "La 5d": 11, "Tl 6s": 2, "the rest": 18}}, "structure": {"cell": {"a": 6.19, "c": 14.94}, "sites": [["Tl", "2b", 0, 0, 0.25], ["Tl", "4f", "1/3", "2/3", 0.1112], ["La", "2a", 0, 0, 0], ["Te", "4f", "1/3", "2/3", 0.6544], ["O", "6h", 0.5316, 0.0632, 0.25], ["O", "12k", 0.1821, 0.3642, 0.5918]], "relaxed_in": "r²SCAN", "starting_structure": "a guess, made by putting other elements into another crystal's structure, and relaxing or resizing it with learned potentials"}, "ground_state": {"method": "r²SCAN", "program": "our DFT code", "energy_above_hull_meV_per_atom": 17, "magnetic_order": "none"}, "run_times": {"this_property": ["Our DFT code, r²SCAN single point with density of states (30 atoms, 75 k-points, 484-point k-mesh for the density of states): 37 s on 16 vCPUs (Intel Xeon)."]}}